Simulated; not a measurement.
{"formula": "La21Mn8In7C12", "space_group": "Fm-3m", "property": "magnetic ground state among collinear orders", "method": {"name": "r²SCAN", "program": "dft", "known_error": "On metals of V to Ni other than oxides and halides in our tests, it told rightly whether a magnet has a net moment or is an antiferromagnet in 82 of 96, made strong magnets' net moments 14% too large on average, and gave moments to 13 of 22 that have no magnetic order. Its competing phases and elements may have used any of our builds. Put on one zero, their energies agreed within 0.13 meV per atom in nine of ten, but about one magnetic run in fifty ended in another state."}, "notes": ["The moments are spins alone, and a site's is that within a sphere whose radius is about 0.4 of its atom's shortest bond.", "Plain r²SCAN's moments in the antiferromagnetic metals that we tested were about right where the measured ones are large, but 1 to 2 μB too high where those are about 2 μB or less. Plain r²SCAN also gives moments, small or large, to many metals that have no magnetic order."], "caution": "Some of these results are doubtful; see the notes after them.", "structure": {"cell": {"a": 16.694}, "sites": [["La", "4a", 0, 0, 0], ["La", "32f", 0.1339, 0.1339, 0.1339], ["La", "48i", 0.5, 0.1688, 0.1688], ["Mn", "32f", 0.3071, 0.3071, 0.3071], ["In", "4b", 0.5, 0.5, 0.5], ["In", "24e", 0.2114, 0, 0], ["C", "48g", 0.1113, 0.25, 0.25]], "relaxed_in": "r²SCAN", "starting_structure": "a guess, made by putting other elements into another crystal's structure, and relaxing or resizing it with learned potentials"}, "values": {"magnetic_order": "antiferromagnetic", "kind_of_order_is_decided_in_this_method": true, "net_moment_μB_per_formula_unit": 0.0, "site_moments_μB": {"Mn": [2.11, -2.11], "C": [0.15, -0.15]}, "list_of_orders": [{"order": "parallel spins", "energy_meV_per_magnetic_atom": 0}, {"order": "spins opposed in none of the Mn–Mn pairs at 2.62 Å and 2/3 at 6.51 Å", "energy_meV_per_magnetic_atom": 6.6}, {"order": "the ground state's order (spins opposed in none of the Mn–Mn pairs at 2.62 Å and all at 6.51 Å)", "energy_meV_per_magnetic_atom": 8.7}, {"order": "spins opposed in none of the Mn–Mn pairs at 2.62 Å and 1/3 at 6.51 Å", "energy_meV_per_magnetic_atom": 11.8}]}, "ground_state": {"method": "r²SCAN", "program": "dft", "energy_above_hull_meV_per_atom": 15}, "notes_on_the_results": {"notes": ["By their coarse meshes of k-points, the list's energies can be several meV off.", "Spins are parallel out to 2.70 Å, and opposed in all of the Mn–Mn pairs at 6.44 Å and in all at 6.98 Å. The spins form (111) layers 1.5 to 3.7 Å apart, two up and two down.", "This is the lowest state found from 16 collinear starts. The list's distances and energies, per Mn, are from rougher runs with fewer k-points, on the structure relaxed from parallel spins. With the two compared states relaxed and with the full k-points, this state lies 24 meV per Mn below parallel spins. The list leaves out further states, from +73 up.", "This order ends lower than in the list, after a relaxation that shifts atoms by up to 0.06 Å."]}}